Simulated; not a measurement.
{"series": "The (100) films of TaN (rock salt)", "what_changes": "the thickness", "about": "These values are gathered from the members' own records, and the series may have further members that aren't given here. A pair of members is compared in the methods that have both. The methods disagree on it if two put it in opposite orders, each by more than any stated margin, and it's otherwise too close to tell if one is within that margin. Signs are counted likewise. A percentage is null where the mean size is within the margin. Agreement between methods doesn't show that they're right.", "quantities": [{"quantity": "the ballistic conductance per area along [011], in 1/(fΩ m²)", "methods_and_checks": [{"for": ["0.22 nm, of TaN"], "about": "Plane-wave DFT in VASP, for perfect, free-standing cuts through the crystal, relaxed in r²SCAN in their shortest repeat, and scaled to each other method's lattice. Sizes are nominal. The ballistic conductance counts the open channels at 300 K, and isn't a resistivity. It hasn't been checked against measurements."}, {"for": ["0.44 nm, of Ta2N2", "0.66 nm, of Ta3N3", "0.88 nm, of Ta4N4", "1.10 nm, of Ta5N5", "1.32 nm, of Ta6N6", "1.76 nm, of Ta8N8", "2.20 nm, of Ta10N10", "3.08 nm, of Ta14N14"], "about": "Plane-wave DFT in VASP, for perfect, free-standing cuts through the crystal, relaxed in r²SCAN in their shortest repeat, and scaled to each other method's lattice. PBEsol+SOC has spin–orbit coupling. Sizes are nominal. The ballistic conductance counts the open channels at 300 K, and isn't a resistivity. It hasn't been checked against measurements."}], "members": [{"member": "0.22 nm, of TaN", "note": "In this crystal's thicker (100) films even the interior relaxes away from rock salt, by about 0.2 Å, to below the ideal crystal that is our reference. So on the whole the excess energy for each area keeps falling with thickness (in r²SCAN from 1.03 J/m² at 0.44 nm to −0.61 at 3.08 nm), and isn't a surface energy. Nor is the conductance over the bulk's only an effect of size. It has moments in r²SCAN, unlike the bulk in these runs. r²SCAN tends to overestimate a metal's moments, so they may be too large or spurious.", "r²SCAN": 1.61, "PBEsol": 2.03, "RPBE": 1.59}, {"member": "0.44 nm, of Ta2N2", "note": "In this crystal's thicker (100) films even the interior relaxes away from rock salt, by about 0.2 Å, to below the ideal crystal that is our reference. So on the whole the excess energy for each area keeps falling with thickness (in r²SCAN from 1.03 J/m² at 0.44 nm to −0.61 at 3.08 nm), and isn't a surface energy. Nor is the conductance over the bulk's only an effect of size.", "r²SCAN": 1.81, "PBEsol": 1.85, "RPBE": 1.8, "PBEsol+SOC": 1.79}, {"member": "0.66 nm, of Ta3N3", "note": "In this crystal's thicker (100) films even the interior relaxes away from rock salt, by about 0.2 Å, to below the ideal crystal that is our reference. So on the whole the excess energy for each area keeps falling with thickness (in r²SCAN from 1.03 J/m² at 0.44 nm to −0.61 at 3.08 nm), and isn't a surface energy. Nor is the conductance over the bulk's only an effect of size.", "r²SCAN": 1.77, "PBEsol": 1.8, "RPBE": 1.75, "PBEsol+SOC": 1.51}, {"member": "0.88 nm, of Ta4N4", "note": "In this crystal's thicker (100) films even the interior relaxes away from rock salt, by about 0.2 Å, to below the ideal crystal that is our reference. So on the whole the excess energy for each area keeps falling with thickness (in r²SCAN from 1.03 J/m² at 0.44 nm to −0.61 at 3.08 nm), and isn't a surface energy. Nor is the conductance over the bulk's only an effect of size.", "r²SCAN": 1.49, "PBEsol": 1.51, "RPBE": 1.48, "PBEsol+SOC": 1.46}, {"member": "1.10 nm, of Ta5N5", "note": "In this crystal's thicker (100) films even the interior relaxes away from rock salt, by about 0.2 Å, to below the ideal crystal that is our reference. So on the whole the excess energy for each area keeps falling with thickness (in r²SCAN from 1.03 J/m² at 0.44 nm to −0.61 at 3.08 nm), and isn't a surface energy. Nor is the conductance over the bulk's only an effect of size.", "r²SCAN": 1.21, "PBEsol": 1.22, "RPBE": 1.19, "PBEsol+SOC": 1.2}, {"member": "1.32 nm, of Ta6N6", "note": "In this crystal's thicker (100) films even the interior relaxes away from rock salt, by about 0.2 Å, to below the ideal crystal that is our reference. So on the whole the excess energy for each area keeps falling with thickness (in r²SCAN from 1.03 J/m² at 0.44 nm to −0.61 at 3.08 nm), and isn't a surface energy. Nor is the conductance over the bulk's only an effect of size.", "r²SCAN": 1.23, "PBEsol": 1.25, "RPBE": 1.22, "PBEsol+SOC": 1.23}, {"member": "1.76 nm, of Ta8N8", "note": "In this crystal's thicker (100) films even the interior relaxes away from rock salt, by about 0.2 Å, to below the ideal crystal that is our reference. So on the whole the excess energy for each area keeps falling with thickness (in r²SCAN from 1.03 J/m² at 0.44 nm to −0.61 at 3.08 nm), and isn't a surface energy. Nor is the conductance over the bulk's only an effect of size.", "r²SCAN": 1.18, "PBEsol": 1.23, "RPBE": 1.18, "PBEsol+SOC": 1.17}, {"member": "2.20 nm, of Ta10N10", "note": "In this crystal's thicker (100) films even the interior relaxes away from rock salt, by about 0.2 Å, to below the ideal crystal that is our reference. So on the whole the excess energy for each area keeps falling with thickness (in r²SCAN from 1.03 J/m² at 0.44 nm to −0.61 at 3.08 nm), and isn't a surface energy. Nor is the conductance over the bulk's only an effect of size.", "r²SCAN": 1.12, "PBEsol": 1.16, "RPBE": 1.12, "PBEsol+SOC": 1.14}, {"member": "3.08 nm, of Ta14N14", "note": "In this crystal's thicker (100) films even the interior relaxes away from rock salt, by about 0.2 Å, to below the ideal crystal that is our reference. So on the whole the excess energy for each area keeps falling with thickness (in r²SCAN from 1.03 J/m² at 0.44 nm to −0.61 at 3.08 nm), and isn't a surface energy. Nor is the conductance over the bulk's only an effect of size. An atom moved by 0.6 Å from the ideal cut, so this has partly rebuilt itself, and may no longer have the named faces or the crystal's packing.", "r²SCAN": 1.48, "PBEsol": 1.52, "RPBE": 1.48, "PBEsol+SOC": 1.4}], "agreement": {"margin": 0.05, "all methods": {"on_each_member's_sign": {"agree": 9, "disagree": 0}, "on_each_pair's_order": {"agree": 27, "disagree": 2, "too_close_to_tell": 7}}, "PBEsol against r²SCAN": {"on_each_member's_sign": {"agree": 9, "disagree": 0}, "on_each_pair's_order": {"agree": 29, "disagree": 2, "too_close_to_tell": 5}, "mean_difference": 0.0744, "mean_absolute_difference_as_percent_of_the_mean_size": 5.2, "mean_absolute_difference_in_changes_between_members_as_percent_of_their_mean_size": 31.8}, "RPBE against r²SCAN": {"on_each_member's_sign": {"agree": 9, "disagree": 0}, "on_each_pair's_order": {"agree": 31, "disagree": 0, "too_close_to_tell": 5}, "mean_difference": -0.01, "mean_absolute_difference_as_percent_of_the_mean_size": 0.7, "mean_absolute_difference_in_changes_between_members_as_percent_of_their_mean_size": 3.2}, "PBEsol+SOC against r²SCAN": {"on_each_member's_sign": {"agree": 8, "disagree": 0}, "on_each_pair's_order": {"agree": 21, "disagree": 0, "too_close_to_tell": 7}, "mean_difference": -0.0488, "mean_absolute_difference_as_percent_of_the_mean_size": 3.8, "mean_absolute_difference_in_changes_between_members_as_percent_of_their_mean_size": 27.4}}}, {"quantity": "the ballistic conductance per area along [001], in 1/(fΩ m²)", "methods_and_checks": [{"for": ["0.22 nm, of TaN"], "about": "Plane-wave DFT in VASP, for perfect, free-standing cuts through the crystal, relaxed in r²SCAN in their shortest repeat, and scaled to each other method's lattice. Sizes are nominal. The ballistic conductance counts the open channels at 300 K, and isn't a resistivity. It hasn't been checked against measurements."}, {"for": ["0.44 nm, of Ta2N2", "0.66 nm, of Ta3N3", "0.88 nm, of Ta4N4", "1.10 nm, of Ta5N5", "1.32 nm, of Ta6N6", "1.76 nm, of Ta8N8", "2.20 nm, of Ta10N10", "3.08 nm, of Ta14N14"], "about": "Plane-wave DFT in VASP, for perfect, free-standing cuts through the crystal, relaxed in r²SCAN in their shortest repeat, and scaled to each other method's lattice. PBEsol+SOC has spin–orbit coupling. Sizes are nominal. The ballistic conductance counts the open channels at 300 K, and isn't a resistivity. It hasn't been checked against measurements."}], "members": [{"member": "0.22 nm, of TaN", "note": "In this crystal's thicker (100) films even the interior relaxes away from rock salt, by about 0.2 Å, to below the ideal crystal that is our reference. So on the whole the excess energy for each area keeps falling with thickness (in r²SCAN from 1.03 J/m² at 0.44 nm to −0.61 at 3.08 nm), and isn't a surface energy. Nor is the conductance over the bulk's only an effect of size. It has moments in r²SCAN, unlike the bulk in these runs. r²SCAN tends to overestimate a metal's moments, so they may be too large or spurious.", "r²SCAN": 1.64, "PBEsol": 2.03, "RPBE": 1.61}, {"member": "0.44 nm, of Ta2N2", "note": "In this crystal's thicker (100) films even the interior relaxes away from rock salt, by about 0.2 Å, to below the ideal crystal that is our reference. So on the whole the excess energy for each area keeps falling with thickness (in r²SCAN from 1.03 J/m² at 0.44 nm to −0.61 at 3.08 nm), and isn't a surface energy. Nor is the conductance over the bulk's only an effect of size.", "r²SCAN": 1.54, "PBEsol": 1.58, "RPBE": 1.53, "PBEsol+SOC": 1.54}, {"member": "0.66 nm, of Ta3N3", "note": "In this crystal's thicker (100) films even the interior relaxes away from rock salt, by about 0.2 Å, to below the ideal crystal that is our reference. So on the whole the excess energy for each area keeps falling with thickness (in r²SCAN from 1.03 J/m² at 0.44 nm to −0.61 at 3.08 nm), and isn't a surface energy. Nor is the conductance over the bulk's only an effect of size.", "r²SCAN": 1.68, "PBEsol": 1.71, "RPBE": 1.66, "PBEsol+SOC": 1.44}, {"member": "0.88 nm, of Ta4N4", "note": "In this crystal's thicker (100) films even the interior relaxes away from rock salt, by about 0.2 Å, to below the ideal crystal that is our reference. So on the whole the excess energy for each area keeps falling with thickness (in r²SCAN from 1.03 J/m² at 0.44 nm to −0.61 at 3.08 nm), and isn't a surface energy. Nor is the conductance over the bulk's only an effect of size.", "r²SCAN": 1.27, "PBEsol": 1.29, "RPBE": 1.26, "PBEsol+SOC": 1.26}, {"member": "1.10 nm, of Ta5N5", "note": "In this crystal's thicker (100) films even the interior relaxes away from rock salt, by about 0.2 Å, to below the ideal crystal that is our reference. So on the whole the excess energy for each area keeps falling with thickness (in r²SCAN from 1.03 J/m² at 0.44 nm to −0.61 at 3.08 nm), and isn't a surface energy. Nor is the conductance over the bulk's only an effect of size.", "r²SCAN": 1.02, "PBEsol": 1.02, "RPBE": 1.0, "PBEsol+SOC": 1.0}, {"member": "1.32 nm, of Ta6N6", "note": "In this crystal's thicker (100) films even the interior relaxes away from rock salt, by about 0.2 Å, to below the ideal crystal that is our reference. So on the whole the excess energy for each area keeps falling with thickness (in r²SCAN from 1.03 J/m² at 0.44 nm to −0.61 at 3.08 nm), and isn't a surface energy. Nor is the conductance over the bulk's only an effect of size.", "r²SCAN": 0.973, "PBEsol": 1.0, "RPBE": 0.97, "PBEsol+SOC": 0.996}, {"member": "1.76 nm, of Ta8N8", "note": "In this crystal's thicker (100) films even the interior relaxes away from rock salt, by about 0.2 Å, to below the ideal crystal that is our reference. So on the whole the excess energy for each area keeps falling with thickness (in r²SCAN from 1.03 J/m² at 0.44 nm to −0.61 at 3.08 nm), and isn't a surface energy. Nor is the conductance over the bulk's only an effect of size.", "r²SCAN": 0.985, "PBEsol": 1.03, "RPBE": 0.991, "PBEsol+SOC": 1.0}, {"member": "2.20 nm, of Ta10N10", "note": "In this crystal's thicker (100) films even the interior relaxes away from rock salt, by about 0.2 Å, to below the ideal crystal that is our reference. So on the whole the excess energy for each area keeps falling with thickness (in r²SCAN from 1.03 J/m² at 0.44 nm to −0.61 at 3.08 nm), and isn't a surface energy. Nor is the conductance over the bulk's only an effect of size.", "r²SCAN": 0.898, "PBEsol": 0.963, "RPBE": 0.922, "PBEsol+SOC": 0.95}, {"member": "3.08 nm, of Ta14N14", "note": "In this crystal's thicker (100) films even the interior relaxes away from rock salt, by about 0.2 Å, to below the ideal crystal that is our reference. So on the whole the excess energy for each area keeps falling with thickness (in r²SCAN from 1.03 J/m² at 0.44 nm to −0.61 at 3.08 nm), and isn't a surface energy. Nor is the conductance over the bulk's only an effect of size. An atom moved by 0.6 Å from the ideal cut, so this has partly rebuilt itself, and may no longer have the named faces or the crystal's packing.", "r²SCAN": 1.29, "PBEsol": 1.31, "RPBE": 1.27, "PBEsol+SOC": 1.22}], "agreement": {"margin": 0.04, "all methods": {"on_each_member's_sign": {"agree": 9, "disagree": 0}, "on_each_pair's_order": {"agree": 29, "disagree": 2, "too_close_to_tell": 5}}, "PBEsol against r²SCAN": {"on_each_member's_sign": {"agree": 9, "disagree": 0}, "on_each_pair's_order": {"agree": 30, "disagree": 0, "too_close_to_tell": 6}, "mean_difference": 0.0708, "mean_absolute_difference_as_percent_of_the_mean_size": 5.6, "mean_absolute_difference_in_changes_between_members_as_percent_of_their_mean_size": 27.0}, "RPBE against r²SCAN": {"on_each_member's_sign": {"agree": 9, "disagree": 0}, "on_each_pair's_order": {"agree": 31, "disagree": 0, "too_close_to_tell": 5}, "mean_difference": -0.00922, "mean_absolute_difference_as_percent_of_the_mean_size": 1.3, "mean_absolute_difference_in_changes_between_members_as_percent_of_their_mean_size": 5.2}, "PBEsol+SOC against r²SCAN": {"on_each_member's_sign": {"agree": 8, "disagree": 0}, "on_each_pair's_order": {"agree": 23, "disagree": 1, "too_close_to_tell": 4}, "mean_difference": -0.0313, "mean_absolute_difference_as_percent_of_the_mean_size": 4.5, "mean_absolute_difference_in_changes_between_members_as_percent_of_their_mean_size": 27.7}}}, {"quantity": "the excess energy over the bulk and any surplus element, for the nominal surface, as a mean of both faces, in J/m²", "methods_and_checks": [{"for": ["0.22 nm, of TaN"], "about": "Plane-wave DFT in VASP, for perfect, free-standing cuts through the crystal, relaxed in r²SCAN in their shortest repeat, and scaled to each other method's lattice. Sizes are nominal. The ballistic conductance counts the open channels at 300 K, and isn't a resistivity. It hasn't been checked against measurements."}, {"for": ["0.44 nm, of Ta2N2", "0.66 nm, of Ta3N3", "0.88 nm, of Ta4N4", "1.10 nm, of Ta5N5", "1.32 nm, of Ta6N6", "1.76 nm, of Ta8N8", "2.20 nm, of Ta10N10", "3.08 nm, of Ta14N14"], "about": "Plane-wave DFT in VASP, for perfect, free-standing cuts through the crystal, relaxed in r²SCAN in their shortest repeat, and scaled to each other method's lattice. PBEsol+SOC has spin–orbit coupling. Sizes are nominal. The ballistic conductance counts the open channels at 300 K, and isn't a resistivity. It hasn't been checked against measurements."}], "members": [{"member": "0.22 nm, of TaN", "note": "In this crystal's thicker (100) films even the interior relaxes away from rock salt, by about 0.2 Å, to below the ideal crystal that is our reference. So on the whole the excess energy for each area keeps falling with thickness (in r²SCAN from 1.03 J/m² at 0.44 nm to −0.61 at 3.08 nm), and isn't a surface energy. Nor is the conductance over the bulk's only an effect of size. It has moments in r²SCAN, unlike the bulk in these runs. r²SCAN tends to overestimate a metal's moments, so they may be too large or spurious.", "r²SCAN": 1.59, "PBEsol": 1.95, "RPBE": 1.37}, {"member": "0.44 nm, of Ta2N2", "note": "In this crystal's thicker (100) films even the interior relaxes away from rock salt, by about 0.2 Å, to below the ideal crystal that is our reference. So on the whole the excess energy for each area keeps falling with thickness (in r²SCAN from 1.03 J/m² at 0.44 nm to −0.61 at 3.08 nm), and isn't a surface energy. Nor is the conductance over the bulk's only an effect of size.", "r²SCAN": 1.03, "PBEsol": 1.21, "RPBE": 0.71}, {"member": "0.66 nm, of Ta3N3", "note": "In this crystal's thicker (100) films even the interior relaxes away from rock salt, by about 0.2 Å, to below the ideal crystal that is our reference. So on the whole the excess energy for each area keeps falling with thickness (in r²SCAN from 1.03 J/m² at 0.44 nm to −0.61 at 3.08 nm), and isn't a surface energy. Nor is the conductance over the bulk's only an effect of size.", "r²SCAN": 1.44, "PBEsol": 1.57, "RPBE": 1.08}, {"member": "0.88 nm, of Ta4N4", "note": "In this crystal's thicker (100) films even the interior relaxes away from rock salt, by about 0.2 Å, to below the ideal crystal that is our reference. So on the whole the excess energy for each area keeps falling with thickness (in r²SCAN from 1.03 J/m² at 0.44 nm to −0.61 at 3.08 nm), and isn't a surface energy. Nor is the conductance over the bulk's only an effect of size.", "r²SCAN": 0.84, "PBEsol": 1.17, "RPBE": 0.62}, {"member": "1.10 nm, of Ta5N5", "note": "In this crystal's thicker (100) films even the interior relaxes away from rock salt, by about 0.2 Å, to below the ideal crystal that is our reference. So on the whole the excess energy for each area keeps falling with thickness (in r²SCAN from 1.03 J/m² at 0.44 nm to −0.61 at 3.08 nm), and isn't a surface energy. Nor is the conductance over the bulk's only an effect of size.", "r²SCAN": 1.1, "PBEsol": 1.41, "RPBE": 0.86}, {"member": "1.32 nm, of Ta6N6", "note": "In this crystal's thicker (100) films even the interior relaxes away from rock salt, by about 0.2 Å, to below the ideal crystal that is our reference. So on the whole the excess energy for each area keeps falling with thickness (in r²SCAN from 1.03 J/m² at 0.44 nm to −0.61 at 3.08 nm), and isn't a surface energy. Nor is the conductance over the bulk's only an effect of size.", "r²SCAN": 0.5, "PBEsol": 1.03, "RPBE": 0.43}, {"member": "1.76 nm, of Ta8N8", "note": "In this crystal's thicker (100) films even the interior relaxes away from rock salt, by about 0.2 Å, to below the ideal crystal that is our reference. So on the whole the excess energy for each area keeps falling with thickness (in r²SCAN from 1.03 J/m² at 0.44 nm to −0.61 at 3.08 nm), and isn't a surface energy. Nor is the conductance over the bulk's only an effect of size.", "r²SCAN": 0.19, "PBEsol": 0.88, "RPBE": 0.23}, {"member": "2.20 nm, of Ta10N10", "note": "In this crystal's thicker (100) films even the interior relaxes away from rock salt, by about 0.2 Å, to below the ideal crystal that is our reference. So on the whole the excess energy for each area keeps falling with thickness (in r²SCAN from 1.03 J/m² at 0.44 nm to −0.61 at 3.08 nm), and isn't a surface energy. Nor is the conductance over the bulk's only an effect of size.", "r²SCAN": -0.14, "PBEsol": 0.76, "RPBE": 0.04}, {"member": "3.08 nm, of Ta14N14", "note": "In this crystal's thicker (100) films even the interior relaxes away from rock salt, by about 0.2 Å, to below the ideal crystal that is our reference. So on the whole the excess energy for each area keeps falling with thickness (in r²SCAN from 1.03 J/m² at 0.44 nm to −0.61 at 3.08 nm), and isn't a surface energy. Nor is the conductance over the bulk's only an effect of size. An atom moved by 0.6 Å from the ideal cut, so this has partly rebuilt itself, and may no longer have the named faces or the crystal's packing.", "r²SCAN": -0.61, "PBEsol": 0.38, "RPBE": -0.33}], "agreement": {"margin": 0.03, "all methods": {"on_each_member's_sign": {"agree": 7, "disagree": 2}, "on_each_pair's_order": {"agree": 36, "disagree": 0}}, "PBEsol against r²SCAN": {"on_each_member's_sign": {"agree": 7, "disagree": 2}, "on_each_pair's_order": {"agree": 36, "disagree": 0}, "mean_difference": 0.491, "mean_absolute_difference_as_percent_of_the_mean_size": 59.4, "mean_absolute_difference_in_changes_between_members_as_percent_of_their_mean_size": 41.3}, "RPBE against r²SCAN": {"on_each_member's_sign": {"agree": 8, "disagree": 1}, "on_each_pair's_order": {"agree": 36, "disagree": 0}, "mean_difference": -0.103, "mean_absolute_difference_as_percent_of_the_mean_size": 25.9, "mean_absolute_difference_in_changes_between_members_as_percent_of_their_mean_size": 30.0}}}]}